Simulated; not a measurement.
{"formula": "Nb2O3F3", "space_group": "R-3m", "property": "orbital make-up of the electronic states", "method": {"name": "r²SCAN, with Löwdin's projections of the states", "program": "our DFT code", "known_error": "In our tests on 61 crystals, our DFT code and VASP agreed within 0.05 eV on a centre and 1 point on a share nine times in ten, but another choice of orbitals often changes a share by 10 to 60% of itself, and typically moves a centre by 0.1 eV, or by 0.3 for an early metal's d and 0.7 for a metal's p."}, "notes": ["Our DFT code projects the states on free atoms' orbitals, made orthogonal by Löwdin's method, and our own script averages over energy, so counts and shares are approximate.", "A shell's centre is the mean energy of the middle 80% of its filled states, over all its element's atoms, and its marks are the means around their 10% and 90% points. Its count includes its share of the bonds, so a formally empty shell has one too.", "What a shell has below the lowest energy that is counted, as in the 2s bands of N, O and F, is left out, so its count can be short.", "Energies are from the Fermi level, and states are counted down to −12 eV. A shell may have gaps between its marks, so its centre is a mean and needn't be a level. Weight in a distant band can pull a mark far out, and the centre too.", "Densities of states are of both spins, and are converged to about 5%, except beside narrow peaks and in dips. Those at the Fermi level are averaged over about 0.1 eV, so beside a steep edge they take in its tail.", "The rest of the states lies in shells that aren't named, such as most elements' outer s, or in no orbital, as between the atoms. Most metals' empty p shells aren't projected on, so their neighbours' counts and shares take in part of that weight."], "values": {"filled_shells": {"Nb 4d": {"electrons_per_atom": 2.6, "centre_eV": -6.23, "lower_mark_eV": -9.1, "upper_mark_eV": -0.2}, "O 2p": {"electrons_per_atom": 4.7, "centre_eV": -5.73, "lower_mark_eV": -7.7, "upper_mark_eV": -4.2}, "F 2p": {"electrons_per_atom": 5.6, "centre_eV": -7.16, "lower_mark_eV": -8.9, "upper_mark_eV": -5.7}}, "states_at_the_fermi_level_per_eV_per_atom": 0.31, "mean_states_per_eV_per_atom_in_ranges_from_the_fermi_level": {"−1.5 to 0 eV": 0.083, "−0.3 to 0 eV": 0.29, "0 to 0.3 eV": 0.38, "0 to 1.5 eV": 0.39}, "shares_at_the_fermi_level_percent": {"Nb 4d": 90, "O 2p": 5, "F 2p": 3, "the rest": 2}, "states_at_the_fermi_level_per_eV_per_atom_of_its_element": {"Nb 4d": 1.13, "O 2p": 0.038, "F 2p": 0.028}}, "structure": {"cell": {"a": 5.608, "c": 13.742}, "sites": [["Nb", "6c", 0, 0, 0.2363], ["O", "9d", 0.5, 0, 0.5], ["F", "9e", 0.5, 0, 0]], "relaxed_in": "r²SCAN", "starting_structure": "a guess, made by putting other elements into another crystal's structure, and relaxing or resizing it with learned potentials"}, "ground_state": {"method": "r²SCAN", "program": "our DFT code", "energy_above_hull_meV_per_atom": 0, "magnetic_order": "none"}, "notes_on_the_results": {"notes": ["Within 1.5 eV of the Fermi level the density of states, per eV and atom and averaged over about 0.1 eV, is highest (0.51) at +0.40 eV. Unaveraged, it is under 0.002, as in a gap or a very light band, from about −3.77 to −0.52 eV."]}, "run_times": {"this_property": ["Our DFT code, r²SCAN single point with density of states, 2 runs (8 atoms, 14×14×14 k-mesh for the density of states, spin-polarised): 25 s (8×8×8 k-mesh) and 50 s (12×12×12 k-mesh) on 16 vCPUs (AMD EPYC)."]}}